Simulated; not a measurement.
{"material": "R-3m Y₂C(10-14) on Fd-3m La₂Hf₂O₇(110)", "family": "metals on semiconductors and insulators", "design": {"substrate": "La2Hf2O7", "film": "Y2C", "fit": 1}, "method": "One abrupt interface between two stoichiometric slabs in vacuum, at 0 K, with the film strained to the substrate. Indices are on the axes of each space group's standard setting. Each crystal was relaxed beforehand in r²SCAN+rVV10 in VASP. The learned potential PET-MAD ranked its faces and endings, and with D3 chose the arrangement, and but for magnetic metals and some other magnets set the film's thinning and inner displacements and each slab's far face, which DFT holds as they are. r²SCAN+rVV10 in our DFT code (PAW, 480 eV, dipole correction) relaxed up to 6 Å on each side of the interface, and the same atoms of each slab alone, for up to three pairs of endings. The values are those of the pair with the highest work of separation less the cost of its two cuts, which is the potential's less what the bare slabs gain in DFT. Band edges are those of the unstrained bulk crystals in HSE06, plus any spin–orbit shift from r²SCAN in VASP, lined up by the atoms' potentials in each slab's middle, and followed to the interface along any field there.", "check_against_measurements": {"summary": "The barriers were compared with published measurements on 249 pairs, whatever face was measured and with a pair's two barriers related by its measured gap, and were 0.45 eV off for electrons and 0.53 for holes (root mean square), with the largest misses on wide gaps. Their differences between two substrates under one metal beat predicting none, though for electrons only narrowly without the gaps of over 5 eV, but those between two metals on one substrate didn't: they were 0.44 eV off against 0.38, though 70% of those measured at 0.2 eV or more had the right sign. The works were compared with those of 62 pairs, mostly from liquid drops on ceramics or glass and then raised by 28% (the median by which the solid metals' calculated surface energies exceed their liquids' measured surface tensions), and were 0.76 J/m² too high on average, most of all on nitrides, SiC and diamond, and their differences were worse than predicting none (1.04 against 0.54 J/m²). The dipole is unchecked. Where two metals' barriers were calculated to differ by 0.65 eV or more, the measured difference was typically a third of that, so a ranking of metals is the calculation's, and may not hold in real contacts. The 25 electron barriers that were calculated at 0.6 eV or less, with 1.5 eV or more for holes, were 0.5 eV too low on average. About a fifth of the library was added after this comparison: most of its magnets, ordered alloys and semimetals, every crystal of over 24 atoms, and those with Pr, Nd or a noble gas. Eleven electron barriers with those metals, seven of them Cr's, were then 0.77 eV off, or 0.43 without Cr on BN, which was 2.2 eV too low. Three more were stopped unfinished.", "properties": {"electron barrier": {"bar": "missed, with an error in a change of substrate of 0.63 eV, against a bar of 0.40 and 1.31 for predicting no change", "least_change_taken_as_resolved": "0.65 eV"}, "hole barrier": {"bar": "missed, with an error in a change of substrate of 0.80 eV, against a bar of 0.40 and 1.71 for predicting no change", "least_change_taken_as_resolved": "0.8 eV"}}, "failed": {"a barrier's change between two metals on one substrate": "an error of 0.44 eV, against a bar of 0.40 and 0.38 for predicting no change", "work of separation": "an error in a change of 1.04 J/m², against a bar of 0.45 and 0.54 for predicting no change"}}, "known_limit": "Against measurements of liquid metals on crystals with a gap, this method's works of separation did worse than predicting no change. They are those of ideal, clean faces, and can be many times the measured ones, above all on diamond, SiC and nitrides. Our DFT code often warns that a k-mesh, which is shifted off Γ, lacks the crystal's symmetry. For 107 bulk crystals with that warning, the HSE06 gaps were within 0.1 eV of VASP's. Its effect on the slabs is untested.", "warnings": ["Nothing tests how far the two crystals would react in time, or whether this interface could be grown. Other faces, endings or oxygen contents can give very different values."], "caution": "Some of these results are doubtful; see the notes after them.", "substrate": {"formula": "La2Hf2O7", "space_group": "Fd-3m", "lattice_lengths_A": [10.736, 10.736, 10.736], "face": "(110)", "cells_in_the_ending": 1, "outer_planes_before_relaxing": "O₂, LaHf at 0.3 Å, O₂ at 0.7 Å, La₂Hf₂O₆ at 2.2 Å (the cut goes through a plane of O₄, and leaves it partly filled, with O₂)", "on_the_relaxed_bare_face": "each element's outermost atom lies at a depth of 0.0 Å for O, 0.2 Å for La and 0.3 Å for Hf", "hse06_gap_eV": 5.9, "r2scan_rvv10_gap_without_spin_orbit_coupling_eV": 4.76, "spin_orbit_coupling_included": true, "bare_ionisation_energy_eV": 6.66, "bare_electron_affinity_eV": 0.76}, "film": {"formula": "Y2C", "space_group": "R-3m", "lattice_lengths_A": [3.61, 3.61, 18.305], "face": "(10-14)", "cells_in_the_ending": 1, "outer_planes_before_relaxing": "Y₂C, Y₂C at 2.7 Å", "on_the_relaxed_bare_face": "each element's outermost atom lies at a depth of 0.0 Å for Y and 0.2 Å for C", "note": "The lattice lengths are the unstrained crystal's, and the bare levels the strained film's.", "bare_work_function_eV": 2.81}, "fit": "3 cells of Y₂C(10-14) on 1 of La₂Hf₂O₇(110), with [20-2-1] along [1-10], in 81.5 Å² and 155 atoms; the film is strained by +2.7% and −0.9% in the plane and −0.7% along its normal", "values": {"electron_barrier_eV": 1.44, "hole_barrier_eV": 4.46, "work_of_separation_J_per_m2": 1.37, "shortest_distance_across_A": 2.17, "interface_dipole_eV": 0.6}, "standard_errors": {}, "definitions": {"electron_barrier_eV": "The substrate's conduction edge less the Fermi level.", "hole_barrier_eV": "The Fermi level less the substrate's valence edge.", "work_of_separation_J_per_m2": "The energy to part the interface into two relaxed slabs, with the film still strained.", "shortest_distance_across_A": "The shortest distance between an atom of the substrate and one of the film.", "interface_dipole_eV": "How far joining raises the film's levels against the substrate's, from where a common vacuum level puts them."}, "search": ["the learned potential PET-MAD, with D3's dispersion, relaxed 32 placings, and has a work of separation of 1.49 J/m² for this one", "La₂Hf₂O₇ ends, before relaxing and in one cell of its face, in O₂, LaHf at 0.3 Å, O₂ at 0.7 Å, La₂Hf₂O₆ at 2.2 Å (the cut goes through a plane of O₄, and leaves it partly filled, with O₂)", "Y₂C ends, before relaxing and in one cell of its face, in Y₂C, Y₂C at 2.7 Å"], "other_endings": [], "bonding": "shortest distance across 2.17 Å (Y–O, the film's atom first); contacts within 1.17 times their covalent radii and 0.7 Å of both atoms' shortest: Y–O 4.9 per nm² at 2.17–2.45 Å, C–Hf 1.2 per nm² at 2.22 Å", "structure": {"cell_A": [[7.592, 0.0, 0.0], [0.0, 10.736, 0.0], [0.0, 0.0, 44.8]], "symbols": "O O La Hf O O La La Hf Hf O O O O O O O O O O La La Hf Hf O O O O La La Hf Hf O O O O O O O O O O La La Hf Hf O O O O La La Hf Hf O O O O O O O O O O La La Hf Hf O O O O La La Hf Hf O O O O O O O O O O La La Hf Hf O O O O La La Hf Hf O O O O O O O O La Hf O O Y C Y Y C Y Y C Y Y C Y Y C Y Y C Y Y C Y Y C Y Y C Y Y C Y Y C Y Y C Y Y C Y Y C Y Y C Y", "substrate_atoms": 110, "positions_from_the_learned_potential_A": [[5.9, 8.11, 6.59], [1.69, 8.11, 6.58], [3.79, 9.57, 6.79], [7.59, 9.23, 6.93], [1.48, 0.01, 7.14], [6.12, 0.01, 7.14], [1.92, 6.7, 8.56], [5.67, 6.7, 8.55], [1.8, 1.2, 8.75], [5.79, 1.2, 8.74], [3.79, 8.3, 8.61], [0.0, 5.51, 8.69], [0.0, 2.12, 8.68], [3.8, 0.72, 8.42], [0.0, 8.55, 8.74], [3.8, 5.18, 8.66], [1.58, 10.7, 10.25], [2.26, 2.7, 10.11], [5.34, 2.7, 10.11], [6.01, 10.7, 10.25], [7.59, 4.04, 10.41], [3.8, 9.26, 10.65], [7.59, 9.32, 10.64], [3.79, 4.1, 10.44], [6.01, 8.07, 10.92], [5.35, 5.36, 10.93], [2.24, 5.36, 10.93], [1.58, 8.07, 10.92], [5.69, 1.34, 12.46], [1.9, 1.34, 12.46], [5.69, 6.71, 12.46], [1.9, 6.71, 12.46], [7.59, 2.68, 12.46], [3.8, 10.74, 12.46], [3.8, 7.57, 12.46], [0.0, 5.85, 12.46], [3.8, 3.16, 12.46], [0.0, 10.26, 12.46], [5.35, 5.37, 14.01], [6.03, 8.05, 14.01], [1.56, 8.05, 14.01], [2.24, 5.37, 14.01], [3.8, 9.39, 14.35], [0.0, 4.03, 14.35], [3.8, 4.03, 14.35], [0.0, 9.39, 14.35], [2.24, 2.68, 14.69], [1.56, 10.74, 14.69], [6.03, 10.74, 14.69], [5.35, 2.68, 14.69], [1.9, 6.71, 16.25], [5.69, 6.71, 16.25], [1.9, 1.34, 16.25], [5.69, 1.34, 16.25], [3.8, 8.05, 16.25], [0.0, 5.37, 16.25], [0.0, 2.2, 16.25], [3.8, 0.48, 16.25], [0.0, 8.53, 16.25], [3.8, 4.89, 16.25], [1.56, 0.0, 17.81], [2.24, 2.68, 17.81], [5.35, 2.68, 17.81], [6.03, 0.0, 17.81], [0.0, 4.03, 18.15], [3.8, 9.39, 18.15], [0.0, 9.39, 18.15], [3.8, 4.03, 18.15], [6.03, 8.05, 18.49], [5.35, 5.37, 18.49], [2.24, 5.37, 18.49], [1.56, 8.05, 18.49], [5.69, 1.39, 19.95], [1.91, 1.41, 19.96], [5.71, 6.67, 20.02], [1.88, 6.67, 20.01], [0.0, 2.72, 20.12], [3.8, 0.04, 20.03], [3.8, 7.56, 20.05], [7.59, 5.87, 20.02], [3.8, 3.19, 20.11], [7.59, 10.3, 20.05], [5.39, 5.35, 21.59], [6.03, 8.06, 21.58], [1.56, 8.06, 21.58], [2.2, 5.35, 21.59], [3.8, 9.28, 21.78], [7.59, 4.03, 22.14], [3.8, 4.14, 22.1], [7.59, 9.34, 21.88], [2.27, 2.75, 22.52], [1.61, 10.72, 22.26], [5.99, 10.73, 22.27], [5.32, 2.77, 22.55], [1.9, 6.75, 23.8], [5.69, 6.74, 23.82], [1.83, 1.23, 23.73], [5.77, 1.23, 23.75], [3.8, 8.25, 23.8], [0.01, 5.48, 23.88], [0.01, 2.08, 23.88], [3.79, 0.68, 24.05], [7.59, 8.68, 23.81], [3.79, 5.25, 23.83], [1.52, 0.19, 25.57], [6.05, 0.19, 25.58], [3.81, 9.58, 25.61], [7.55, 9.4, 25.76], [5.82, 8.15, 25.88], [1.75, 8.14, 25.88], [6.31, 0.59, 38.22], [0.3, 2.39, 38.02], [2.03, 0.6, 38.06], [0.48, 9.55, 35.62], [2.19, 0.6, 35.63], [3.91, 2.39, 35.57], [2.28, 0.6, 33.15], [4.0, 2.39, 33.08], [5.71, 0.61, 33.0], [4.09, 9.56, 30.55], [5.79, 0.61, 30.52], [7.49, 2.39, 30.5], [5.94, 0.69, 27.92], [0.01, 9.55, 27.99], [1.63, 0.69, 27.75], [6.31, 4.17, 38.22], [0.3, 5.97, 38.02], [2.03, 4.18, 38.06], [0.48, 2.39, 35.62], [2.19, 4.18, 35.63], [3.91, 5.97, 35.57], [2.28, 4.18, 33.15], [4.0, 5.97, 33.08], [5.71, 4.19, 33.0], [4.06, 2.38, 30.57], [5.77, 4.18, 30.53], [7.49, 5.94, 30.54], [5.9, 4.17, 28.1], [0.02, 2.45, 28.12], [1.54, 4.17, 27.7], [6.31, 7.75, 38.22], [0.3, 9.54, 38.02], [2.03, 7.76, 38.06], [0.48, 5.97, 35.62], [2.19, 7.76, 35.63], [3.91, 9.55, 35.57], [2.28, 7.76, 33.15], [4.0, 9.55, 33.08], [5.71, 7.77, 33.0], [4.07, 5.98, 30.59], [5.81, 7.77, 30.58], [7.47, 9.57, 30.45], [5.92, 7.65, 28.04], [0.02, 5.86, 28.17], [1.67, 7.67, 27.96]], "relaxed_positions_A": [[5.9, 8.11, 6.59], [1.69, 8.11, 6.58], [3.79, 9.57, 6.79], [7.59, 9.23, 6.93], [1.48, 0.01, 7.14], [6.12, 0.01, 7.14], [1.92, 6.7, 8.56], [5.67, 6.7, 8.55], [1.8, 1.2, 8.75], [5.79, 1.2, 8.74], [3.79, 8.3, 8.61], [0.0, 5.51, 8.69], [0.0, 2.12, 8.68], [3.8, 0.72, 8.42], [0.0, 8.55, 8.74], [3.8, 5.18, 8.66], [1.58, 10.7, 10.25], [2.26, 2.7, 10.11], [5.34, 2.7, 10.11], [6.01, 10.7, 10.25], [7.59, 4.04, 10.41], [3.8, 9.26, 10.65], [7.59, 9.32, 10.64], [3.79, 4.1, 10.44], [6.01, 8.07, 10.92], [5.35, 5.36, 10.93], [2.24, 5.36, 10.93], [1.58, 8.07, 10.92], [5.69, 1.34, 12.46], [1.9, 1.34, 12.46], [5.69, 6.71, 12.46], [1.9, 6.71, 12.46], [7.59, 2.68, 12.46], [3.8, 10.74, 12.46], [3.8, 7.57, 12.46], [0.0, 5.85, 12.46], [3.8, 3.16, 12.46], [0.0, 10.26, 12.46], [5.35, 5.37, 14.01], [6.03, 8.05, 14.01], [1.56, 8.05, 14.01], [2.24, 5.37, 14.01], [3.8, 9.39, 14.35], [0.0, 4.03, 14.35], [3.8, 4.03, 14.35], [0.0, 9.39, 14.35], [2.24, 2.68, 14.69], [1.56, 10.74, 14.69], [6.03, 10.74, 14.69], [5.35, 2.68, 14.69], [1.9, 6.71, 16.25], [5.69, 6.71, 16.25], [1.9, 1.34, 16.25], [5.69, 1.34, 16.25], [3.8, 8.05, 16.25], [0.0, 5.37, 16.25], [0.0, 2.2, 16.25], [3.8, 0.48, 16.25], [0.0, 8.53, 16.25], [3.8, 4.89, 16.25], [1.56, 0.0, 17.81], [2.24, 2.68, 17.81], [5.35, 2.68, 17.81], [6.03, 0.0, 17.81], [0.0, 4.03, 18.15], [3.8, 9.39, 18.15], [0.0, 9.39, 18.15], [3.8, 4.03, 18.15], [6.03, 8.05, 18.49], [5.35, 5.37, 18.49], [2.24, 5.37, 18.49], [1.56, 8.05, 18.49], [5.68, 1.41, 20.02], [1.92, 1.41, 20.01], [5.7, 6.67, 20.04], [1.89, 6.67, 20.04], [0.0, 2.72, 20.09], [3.8, 0.04, 20.02], [3.8, 7.57, 20.04], [7.59, 5.88, 19.99], [3.8, 3.18, 20.08], [7.59, 10.28, 20.05], [5.39, 5.33, 21.57], [6.03, 8.05, 21.59], [1.57, 8.05, 21.58], [2.2, 5.33, 21.57], [3.8, 9.3, 21.84], [7.59, 4.01, 22.14], [3.8, 4.13, 22.1], [7.59, 9.32, 21.9], [2.28, 2.72, 22.45], [1.58, 10.72, 22.26], [6.02, 10.72, 22.27], [5.31, 2.72, 22.47], [1.9, 6.74, 23.86], [5.68, 6.71, 23.88], [1.84, 1.23, 23.74], [5.75, 1.23, 23.75], [3.8, 8.19, 23.8], [0.0, 5.47, 23.84], [0.0, 2.05, 23.8], [3.8, 0.53, 23.88], [7.6, 8.62, 23.81], [3.79, 5.21, 23.82], [1.53, 0.18, 25.54], [6.06, 0.17, 25.55], [3.81, 9.58, 25.61], [7.57, 9.4, 25.76], [5.84, 8.16, 25.88], [1.76, 8.14, 25.88], [6.18, 0.59, 38.19], [0.17, 2.39, 37.99], [1.9, 0.6, 38.04], [0.35, 9.55, 35.59], [2.07, 0.6, 35.61], [3.78, 2.39, 35.55], [2.16, 0.6, 33.13], [3.87, 2.39, 33.05], [5.58, 0.61, 32.97], [4.0, 9.56, 30.52], [5.73, 0.61, 30.49], [7.43, 2.39, 30.51], [5.93, 0.7, 27.93], [0.03, 9.56, 27.96], [1.63, 0.72, 27.78], [6.18, 4.17, 38.19], [0.17, 5.96, 37.99], [1.9, 4.18, 38.04], [0.35, 2.39, 35.59], [2.07, 4.18, 35.61], [3.78, 5.97, 35.55], [2.16, 4.18, 33.13], [3.87, 5.97, 33.05], [5.58, 4.19, 32.97], [3.98, 2.38, 30.56], [5.7, 4.18, 30.5], [7.43, 5.96, 30.55], [5.91, 4.19, 28.09], [0.03, 2.43, 28.15], [1.62, 4.19, 27.91], [6.18, 7.75, 38.19], [0.17, 9.54, 37.99], [1.9, 7.76, 38.04], [0.35, 5.97, 35.59], [2.07, 7.76, 35.61], [3.78, 9.55, 35.55], [2.16, 7.75, 33.13], [3.87, 9.55, 33.05], [5.58, 7.77, 32.97], [3.98, 5.98, 30.59], [5.74, 7.78, 30.56], [7.41, 9.57, 30.45], [5.9, 7.66, 28.05], [0.04, 5.9, 28.2], [1.68, 7.69, 28.0]], "largest_force_eV_per_A": 0.027}, "notes_on_the_results": {"warnings": ["La₂Hf₂O₇'s bare levels, and so the dipole, are those of its partly filled plane, and may be far from a real surface's. So may the line-up, where the crystals hardly bond."]}, "run_times": ["structure search with the learned potential PET-MAD and D3 (155 atoms): 342 s on 16 vCPUs (AMD EPYC).", "r²SCAN+rVV10 potentials and edges of a bulk crystal in our DFT code (22 atoms): 9 s on 16 vCPUs (AMD EPYC).", "HSE06 band edges of a bulk crystal in our DFT code (22 atoms): 20 s on 60 vCPUs (AMD EPYC).", "r²SCAN+rVV10 relaxation of a slab in our DFT code, 3 runs (45 to 155 atoms): 36 to 494 s each on 16 vCPUs (AMD EPYC, Intel Xeon).", "r²SCAN+rVV10 single point of a slab in our DFT code, 3 runs (45 to 155 atoms): 25 to 445 s each on 16 vCPUs (AMD EPYC, Intel Xeon)."]}